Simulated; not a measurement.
{"material": "I4/mmm WSi₂(101) on F-43m InAs(110)", "family": "metals on semiconductors and insulators", "design": {"substrate": "InAs", "film": "WSi2", "fit": 1}, "method": "One abrupt interface between two stoichiometric slabs in vacuum, at 0 K, with the film strained to the substrate. Indices are on the axes of each space group's standard setting. Each crystal was relaxed beforehand in r²SCAN+rVV10 in VASP. The learned potential PET-MAD ranked its faces and endings, and with D3 chose the arrangement, and but for magnetic metals and some other magnets set the film's thinning and inner displacements and each slab's far face, which DFT holds as they are. r²SCAN+rVV10 in our DFT code (PAW, 480 eV, dipole correction) relaxed up to 6 Å on each side of the interface, and the same atoms of each slab alone, for up to three pairs of endings. The values are those of the pair with the highest work of separation less the cost of its two cuts, which is the potential's less what the bare slabs gain in DFT. Band edges are those of the unstrained bulk crystals in HSE06, plus any spin–orbit shift from r²SCAN in VASP, lined up by the atoms' potentials in each slab's middle, and followed to the interface along any field there.", "check_against_measurements": {"summary": "The barriers were compared with published measurements on 249 pairs, whatever face was measured and with a pair's two barriers related by its measured gap, and were 0.45 eV off for electrons and 0.53 for holes (root mean square), with the largest misses on wide gaps. Their differences between two substrates under one metal beat predicting none, though for electrons only narrowly without the gaps of over 5 eV, but those between two metals on one substrate didn't: they were 0.44 eV off against 0.38, though 70% of those measured at 0.2 eV or more had the right sign. The works were compared with those of 62 pairs, mostly from liquid drops on ceramics or glass and then raised by 28% (the median by which the solid metals' calculated surface energies exceed their liquids' measured surface tensions), and were 0.76 J/m² too high on average, most of all on nitrides, SiC and diamond, and their differences were worse than predicting none (1.04 against 0.54 J/m²). The dipole is unchecked. Where two metals' barriers were calculated to differ by 0.65 eV or more, the measured difference was typically a third of that, so a ranking of metals is the calculation's, and may not hold in real contacts. The 25 electron barriers that were calculated at 0.6 eV or less, with 1.5 eV or more for holes, were 0.5 eV too low on average. About a fifth of the library was added after this comparison: most of its magnets, ordered alloys and semimetals, every crystal of over 24 atoms, and those with Pr, Nd or a noble gas. Eleven electron barriers with those metals, seven of them Cr's, were then 0.77 eV off, or 0.43 without Cr on BN, which was 2.2 eV too low. Three more were stopped unfinished.", "properties": {"electron barrier": {"bar": "missed, with an error in a change of substrate of 0.63 eV, against a bar of 0.40 and 1.31 for predicting no change", "least_change_taken_as_resolved": "0.65 eV"}, "hole barrier": {"bar": "missed, with an error in a change of substrate of 0.80 eV, against a bar of 0.40 and 1.71 for predicting no change", "least_change_taken_as_resolved": "0.8 eV"}}, "failed": {"a barrier's change between two metals on one substrate": "an error of 0.44 eV, against a bar of 0.40 and 0.38 for predicting no change", "work of separation": "an error in a change of 1.04 J/m², against a bar of 0.45 and 0.54 for predicting no change"}}, "known_limit": "Against measurements of liquid metals on crystals with a gap, this method's works of separation did worse than predicting no change. They are those of ideal, clean faces, and can be many times the measured ones, above all on diamond, SiC and nitrides. Our DFT code often warns that a k-mesh, which is shifted off Γ, lacks the crystal's symmetry. For 107 bulk crystals with that warning, the HSE06 gaps were within 0.1 eV of VASP's. Its effect on the slabs is untested.", "warnings": ["Nothing tests how far the two crystals would react in time, or whether this interface could be grown. Other faces, endings or oxygen contents can give very different values."], "caution": "Some of these results are doubtful; see the notes after them.", "substrate": {"formula": "InAs", "space_group": "F-43m", "lattice_lengths_A": [6.088, 6.088, 6.088], "face": "(110)", "cells_in_the_ending": 1, "outer_planes_before_relaxing": "InAs, InAs at 2.2 Å", "on_the_relaxed_bare_face": "each element's outermost atom lies at a depth of 0.0 Å for As and 0.7 Å for In", "hse06_gap_eV": 0.29, "r2scan_rvv10_gap_without_spin_orbit_coupling_eV": 0.12, "spin_orbit_coupling_included": true, "bare_ionisation_energy_eV": 5.13, "bare_electron_affinity_eV": 4.84}, "film": {"formula": "WSi2", "space_group": "I4/mmm", "lattice_lengths_A": [3.204, 3.204, 7.795], "face": "(101)", "cells_in_the_ending": 1, "outer_planes_before_relaxing": "Si, W at 1.0 Å, Si at 2.0 Å, Si at 3.0 Å", "on_the_relaxed_bare_face": "each element's outermost atom lies at a depth of 0.0 Å for Si and 1.0 Å for W", "note": "The lattice lengths are the unstrained crystal's, and the bare levels the strained film's.", "bare_work_function_eV": 5.12}, "fit": "4 cells of WSi₂(101) on 2 of InAs(110), with [010] along [001], in 52.4 Å² and 92 atoms; the film is strained by +2.2% and −5.0% in the plane and +1.1% along its normal", "values": {"electron_barrier_eV": -0.72, "hole_barrier_eV": 1.01, "work_of_separation_J_per_m2": 1.28, "shortest_distance_across_A": 2.33, "interface_dipole_eV": 1.01}, "standard_errors": {"electron_barrier_eV": 0.72, "hole_barrier_eV": 0.72, "interface_dipole_eV": 0.72}, "definitions": {"electron_barrier_eV": "The substrate's conduction edge less the Fermi level.", "hole_barrier_eV": "The Fermi level less the substrate's valence edge.", "work_of_separation_J_per_m2": "The energy to part the interface into two relaxed slabs, with the film still strained.", "shortest_distance_across_A": "The shortest distance between an atom of the substrate and one of the film.", "interface_dipole_eV": "How far joining raises the film's levels against the substrate's, from where a common vacuum level puts them.", "standard_errors": "Rough allowances for tied endings, a field in a slab, charge in r²SCAN's bands or a semimetal's gap on the k-mesh. They aren't statistical, and leave out the method's own error."}, "search": ["the learned potential PET-MAD, with D3's dispersion, relaxed 32 placings, and has a work of separation of 1.48 J/m² for this one", "InAs ends, before relaxing and in one cell of its face, in InAs, InAs at 2.2 Å", "WSi₂ ends, before relaxing and in one cell of its face, in Si, W at 1.0 Å, Si at 2.0 Å, Si at 3.0 Å"], "other_endings": [], "bonding": "shortest distance across 2.33 Å (Si–As, the film's atom first); contacts within 1.17 times their covalent radii and 0.7 Å of both atoms' shortest: Si–As 5.7 per nm² at 2.33–2.56 Å, Si–In 7.6 per nm² at 2.72–2.95 Å, W–As 1.9 per nm² at 2.74 Å, W–In 5.7 per nm² at 2.91–3.00 Å", "structure": {"cell_A": [[0.0, 6.088, 0.0], [-8.609, 0.0, 0.0], [0.0, 0.0, 48.0]], "symbols": "In As In As In As In As In As In As In As In As In As In As In As In As In As In As In As In As In As In As In As In As In As In As Si W Si Si W Si Si W Si Si W Si Si W Si Si W Si Si W Si Si W Si Si W Si Si W Si Si W Si Si W Si Si W Si Si W Si Si W Si Si W Si", "substrate_atoms": 44, "positions_from_the_learned_potential_A": [[-4.3, 0.43, 7.54], [-2.15, 1.72, 6.81], [-2.14, 3.03, 9.12], [-4.3, 4.55, 9.24], [-4.3, 0.02, 11.4], [-2.15, 1.55, 11.34], [-2.15, 3.04, 13.51], [-4.3, 4.57, 13.51], [-0.0, 6.09, 15.67], [-2.15, 1.52, 15.67], [-2.15, 3.04, 17.82], [-0.0, 4.57, 17.82], [-4.3, 0.0, 19.97], [-2.15, 1.52, 19.97], [-2.15, 3.04, 22.12], [-4.3, 4.57, 22.12], [-4.36, 0.04, 24.22], [-2.16, 1.47, 24.28], [-2.13, 3.15, 26.26], [-4.3, 4.59, 26.38], [-4.62, 5.3, 28.88], [-1.79, 2.25, 28.77], [-8.61, 0.43, 7.54], [-6.45, 1.72, 6.81], [-6.45, 3.03, 9.12], [-8.6, 4.55, 9.24], [-8.61, 0.02, 11.4], [-6.45, 1.55, 11.34], [-6.46, 3.04, 13.51], [0.0, 4.57, 13.51], [-4.3, 6.09, 15.67], [-6.46, 1.52, 15.67], [-6.46, 3.04, 17.82], [-4.3, 4.57, 17.82], [0.0, 0.0, 19.97], [-6.46, 1.52, 19.97], [-6.46, 3.04, 22.12], [0.0, 4.57, 22.12], [-8.6, 6.08, 24.25], [-6.49, 1.54, 24.28], [-6.39, 3.0, 26.45], [-8.55, 4.55, 26.4], [-0.36, 5.94, 28.58], [-6.51, 1.22, 28.49], [-3.97, 0.93, 41.19], [-1.5, 0.93, 40.18], [-3.35, 5.5, 39.28], [-5.19, 0.94, 38.26], [-2.73, 0.94, 37.25], [-4.57, 5.5, 36.27], [-2.14, 5.5, 35.27], [-3.98, 0.94, 34.27], [-1.52, 0.95, 33.27], [-3.38, 5.49, 32.31], [-0.9, 2.47, 31.34], [-2.77, 0.88, 30.36], [-8.27, 5.5, 41.19], [-5.81, 5.5, 40.18], [-7.65, 3.98, 39.28], [-0.89, 5.5, 38.26], [-7.03, 5.5, 37.25], [-0.26, 3.98, 36.27], [-6.44, 3.98, 35.27], [-8.29, 5.51, 34.28], [-5.82, 5.52, 33.25], [-7.7, 3.96, 32.35], [-5.23, 0.94, 31.3], [-7.08, 5.38, 30.49], [-3.97, 3.98, 41.19], [-1.5, 3.98, 40.18], [-3.35, 2.46, 39.28], [-5.19, 3.98, 38.26], [-2.73, 3.98, 37.25], [-4.57, 2.46, 36.27], [-2.14, 2.46, 35.27], [-3.98, 3.98, 34.28], [-1.52, 3.97, 33.28], [-3.38, 2.45, 32.24], [-0.93, 5.5, 31.36], [-2.69, 4.0, 30.34], [-8.27, 2.46, 41.19], [-5.81, 2.46, 40.18], [-7.65, 0.93, 39.28], [-0.89, 2.46, 38.26], [-7.03, 2.46, 37.25], [-0.26, 0.94, 36.27], [-6.44, 0.93, 35.27], [-8.28, 2.45, 34.29], [-5.81, 2.45, 33.27], [-7.69, 0.96, 32.26], [-5.22, 3.98, 31.36], [-7.06, 2.54, 30.36]], "relaxed_positions_A": [[-4.3, 0.43, 7.54], [-2.15, 1.72, 6.81], [-2.14, 3.03, 9.12], [-4.3, 4.55, 9.24], [-4.3, 0.02, 11.4], [-2.15, 1.55, 11.34], [-2.15, 3.04, 13.51], [-4.3, 4.57, 13.51], [0.0, 6.09, 15.67], [-2.15, 1.52, 15.67], [-2.15, 3.04, 17.82], [0.0, 4.57, 17.82], [-4.3, 0.0, 19.97], [-2.15, 1.52, 19.97], [-2.15, 3.04, 22.12], [-4.3, 4.57, 22.12], [-4.37, 0.05, 24.23], [-2.18, 1.5, 24.28], [-2.24, 3.17, 26.3], [-4.39, 4.62, 26.39], [-4.54, 5.36, 28.89], [-1.8, 2.23, 28.75], [-8.61, 0.43, 7.54], [-6.45, 1.72, 6.81], [-6.45, 3.03, 9.12], [-8.6, 4.55, 9.24], [-8.61, 0.02, 11.4], [-6.45, 1.55, 11.34], [-6.46, 3.04, 13.51], [0.0, 4.57, 13.51], [-4.3, 6.09, 15.67], [-6.46, 1.52, 15.67], [-6.46, 3.04, 17.82], [-4.3, 4.57, 17.82], [0.0, 0.0, 19.97], [-6.46, 1.52, 19.97], [-6.46, 3.04, 22.12], [0.0, 4.57, 22.12], [-8.62, 6.07, 24.28], [-6.51, 1.54, 24.27], [-6.46, 3.01, 26.46], [-8.63, 4.55, 26.41], [-0.28, 6.02, 28.58], [-6.49, 1.25, 28.48], [-3.94, 0.92, 41.23], [-1.48, 0.92, 40.22], [-3.33, 5.49, 39.32], [-5.17, 0.92, 38.3], [-2.71, 0.92, 37.29], [-4.55, 5.49, 36.31], [-2.11, 5.49, 35.31], [-3.96, 0.92, 34.3], [-1.51, 0.94, 33.29], [-3.37, 5.48, 32.32], [-0.89, 2.46, 31.33], [-2.73, 0.83, 30.37], [-8.25, 5.49, 41.23], [-5.78, 5.49, 40.22], [-7.63, 3.96, 39.32], [-0.87, 5.49, 38.3], [-7.01, 5.49, 37.29], [-0.24, 3.96, 36.31], [-6.41, 3.97, 35.31], [-8.27, 5.5, 34.3], [-5.81, 5.5, 33.28], [-7.68, 3.95, 32.34], [-5.22, 0.93, 31.3], [-7.04, 5.32, 30.46], [-3.94, 3.96, 41.23], [-1.48, 3.96, 40.22], [-3.33, 2.44, 39.32], [-5.17, 3.97, 38.3], [-2.71, 3.97, 37.29], [-4.55, 2.44, 36.31], [-2.11, 2.44, 35.31], [-3.96, 3.96, 34.31], [-1.52, 3.95, 33.3], [-3.36, 2.44, 32.21], [-0.89, 5.49, 31.38], [-2.66, 4.03, 30.35], [-8.25, 2.44, 41.23], [-5.78, 2.44, 40.22], [-7.63, 0.92, 39.32], [-0.87, 2.44, 38.3], [-7.01, 2.44, 37.29], [-0.24, 0.92, 36.31], [-6.41, 0.92, 35.31], [-8.26, 2.44, 34.31], [-5.81, 2.43, 33.3], [-7.66, 0.94, 32.22], [-5.19, 3.96, 31.4], [-7.02, 2.56, 30.36]], "largest_force_eV_per_A": 0.022}, "notes_on_the_results": {"warnings": ["r²SCAN all but closes InAs's gap, so its edges are less sure.", "The Fermi level has reached r²SCAN's own conduction band, whose carriers hold it back, so the barriers are less sure. The edges are read just behind the relaxed atoms.", "A negative barrier's size isn't reliable, since the edges were corrected after the charge had settled, and the k-mesh misses the band's extremum. It means that there is little or no barrier, and that the other is about the gap."]}, "run_times": ["structure search with the learned potential PET-MAD and D3 (92 atoms): 216 s on 16 vCPUs (AMD EPYC).", "r²SCAN+rVV10 potentials and edges of a bulk crystal in our DFT code (2 atoms): 4 s on 16 vCPUs (AMD EPYC).", "HSE06 band edges of a bulk crystal in our DFT code (2 atoms): 6 s on 16 vCPUs (AMD EPYC).", "r²SCAN+rVV10 relaxation of a slab in our DFT code, 3 runs (44 to 92 atoms): 39 to 237 s each on 16 vCPUs (AMD EPYC, Intel Xeon).", "r²SCAN+rVV10 single point of a slab in our DFT code, 3 runs (44 to 92 atoms): 51 to 420 s each on 16 vCPUs (AMD EPYC, Intel Xeon)."]}